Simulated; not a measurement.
{"formula": "AcAsO4", "space_group": "P2_1/c", "property": "orbital make-up of the electronic states", "method": {"name": "r²SCAN, with Löwdin's projections of the states", "program": "our DFT code", "known_error": "In our tests on 61 crystals, our DFT code and VASP agreed within 0.05 eV on a centre and 1 point on a share nine times in ten, but another choice of orbitals often changes a share by 10 to 60% of itself, and typically moves a centre by 0.1 eV, or by 0.3 for an early metal's d and 0.7 for a metal's p."}, "notes": ["Our DFT code projects the states on free atoms' orbitals, made orthogonal by Löwdin's method, and our own script averages over energy, so counts and shares are approximate.", "A shell's centre is the mean energy of the middle 80% of its filled states, over all its element's atoms, and its marks are the means around their 10% and 90% points. Its count includes its share of the bonds, so a formally empty shell has one too.", "What a shell has below the lowest energy that is counted, as in the 2s bands of N, O and F, is left out, so its count can be short.", "Energies are from the valence-band top, and states are counted down to −12 eV, or −17 for As 4s. A shell may have gaps between its marks, so its centre is a mean and needn't be a level. Weight in a distant band can pull a mark far out, and the centre too.", "The shares of the highest filled and the lowest empty state are means over any states that are degenerate with them. Those within 0.3 eV can differ, since a flatter band nearby can outweigh that state.", "The d shell of Ac is wide enough to take in part of the neighbours' states, so its weight in the filled states can be too high.", "The f shell of Ac is empty in the free atom, so its count is mixed in from other states, and its weight in the filled states depends much on the projection.", "The values leave out spin–orbit coupling.", "The remaining notes are on the crystal's structure and ground state.", "The gap in r²SCAN is typically 20 to 30% too narrow, by our tests."], "caution": "Some of these results are doubtful; see the notes after them.", "values": {"filled_shells": {"Ac 6d": {"electrons_per_atom": 1.0, "centre_eV": -2.49, "lower_mark_eV": -5.2, "upper_mark_eV": -0.8}, "Ac 5f": {"electrons_per_atom": 0.4, "centre_eV": -1.99, "lower_mark_eV": -5.4, "upper_mark_eV": -0.5}, "As 4s": {"electrons_per_atom": 0.5, "centre_eV": -7.47, "lower_mark_eV": -9.1, "upper_mark_eV": -7.2}, "As 4p": {"electrons_per_atom": 1.2, "centre_eV": -4.11, "lower_mark_eV": -4.6, "upper_mark_eV": -3.2}, "O 2p": {"electrons_per_atom": 4.9, "centre_eV": -1.83, "lower_mark_eV": -5.1, "upper_mark_eV": -0.3}}, "shares_within_0.3_eV_of_the_valence_band_top_percent": {"O 2p": 96, "Ac 6d": 1, "Ac 5f": 1, "the rest": 2}, "shares_within_0.3_eV_of_the_conduction_band_bottom_percent": {"O 2p": 18, "As 4s": 18, "Ac 6d": 1, "the rest": 63}, "shares_of_the_highest_filled_state_percent": {"O 2p": 97, "Ac 5f": 1, "the rest": 2}, "shares_of_the_lowest_empty_state_percent": {"As 4s": 17, "O 2p": 15, "Ac 6d": 1, "the rest": 68}}, "structure": {"cell": {"a": 6.916, "b": 7.416, "c": 8.684, "beta": 126.6}, "sites": [["Ac", "4e", 0.1808, 0.1577, 0.2821], ["As", "4e", 0.3073, 0.6646, 0.1942], ["O", "4e", 0.106, 0.6633, 0.6127], ["O", "4e", 0.1858, -0.0017, 0.7476], ["O", "4e", 0.333, 0.612, 0.0173], ["O", "4e", 0.407, 0.2171, 0.1245]], "relaxed_in": "r²SCAN", "starting_structure": "a guess, made by putting other elements into another crystal's structure, and relaxing or resizing it with learned potentials"}, "ground_state": {"method": "r²SCAN", "program": "our DFT code", "energy_above_hull_meV_per_atom": 0, "magnetic_order": "none"}, "notes_on_the_results": {"notes": ["The rest of the states lies in shells that aren't named, such as most elements' outer s, or in no orbital, as between the atoms. At the conduction-band bottom it is so large that the named shells are a poor description. Most metals' empty p shells aren't projected on, so their neighbours' counts and shares take in part of that weight.", "The remaining notes are on the crystal's structure and ground state.", "Learned potentials relaxed some other structures of this formula and put them higher, and DFT didn't calculate them, so one may still be lower."]}, "run_times": {"this_property": ["Our DFT code, r²SCAN single point with density of states (24 atoms, 4×4×4 k-mesh, 576-point k-mesh for the density of states): 2.9 min on 16 vCPUs (Intel Xeon)."]}}